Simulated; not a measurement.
{"formula": "YRh2B", "space_group": "Cmcm", "property": "orbital make-up of the electronic states", "method": {"name": "r²SCAN, with Löwdin's projections of the states", "program": "our DFT code", "known_error": "In our tests on 61 crystals, our DFT code and VASP agreed within 0.05 eV on a centre and 1 point on a share nine times in ten, but another choice of orbitals often changes a share by 10 to 60% of itself, and typically moves a centre by 0.1 eV, or by 0.3 for an early metal's d and 0.7 for a metal's p."}, "notes": ["Our DFT code projects the states on free atoms' orbitals, made orthogonal by Löwdin's method, and our own script averages over energy, so counts and shares are approximate.", "A shell's centre is the mean energy of the middle 80% of its filled states, over all its element's atoms, and its marks are the means around their 10% and 90% points. Its count includes its share of the bonds, so a formally empty shell has one too.", "Energies are from the Fermi level, and states are counted down to −12 eV, or −17 for Y 4d and B 2p. A shell may have gaps between its marks, so its centre is a mean and needn't be a level. Weight in a distant band can pull a mark far out, and the centre too.", "Densities of states are of both spins, and are converged to about 5%, except beside narrow peaks and in dips. Those at the Fermi level are averaged over about 0.1 eV, so beside a steep edge they take in its tail.", "The rest of the states lies in shells that aren't named, such as most elements' outer s, or in no orbital, as between the atoms. Most metals' empty p shells aren't projected on, so their neighbours' counts and shares take in part of that weight.", "The d shell of Y is wide enough to take in part of the neighbours' states, so its weight in the filled states and at the Fermi level can be too high."], "values": {"filled_shells": {"Y 4d": {"electrons_per_atom": 1.9, "centre_eV": -2.84, "lower_mark_eV": -5.9, "upper_mark_eV": -0.7}, "Rh 4d": {"electrons_per_atom": 8.3, "centre_eV": -2.86, "lower_mark_eV": -5.2, "upper_mark_eV": -1.2}, "B 2p": {"electrons_per_atom": 2.3, "centre_eV": -4.15, "lower_mark_eV": -5.8, "upper_mark_eV": -1.2}}, "states_at_the_fermi_level_per_eV_per_atom": 0.28, "mean_states_per_eV_per_atom_in_ranges_from_the_fermi_level": {"−1.5 to 0 eV": 0.65, "−0.3 to 0 eV": 0.26, "0 to 0.3 eV": 0.29, "0 to 1.5 eV": 0.43}, "shares_at_the_fermi_level_percent": {"Rh 4d": 41, "Y 4d": 25, "B 2p": 17, "the rest": 17}, "states_at_the_fermi_level_per_eV_per_atom_of_its_element": {"Y 4d": 0.27, "Rh 4d": 0.23, "B 2p": 0.19}}, "structure": {"cell": {"a": 3.93, "b": 15.619, "c": 3.961}, "sites": [["Y", "4c", 0, 0.1013, 0.25], ["Rh", "4c", 0, 0.4412, 0.25], ["Rh", "4c", 0, 0.7498, 0.25], ["B", "4c", 0, 0.3084, 0.25]], "relaxed_in": "r²SCAN", "starting_structure": "a guess, made by putting other elements into another crystal's structure, and relaxing or resizing it with learned potentials"}, "ground_state": {"method": "r²SCAN", "program": "our DFT code", "energy_above_hull_meV_per_atom": 0, "magnetic_order": "none"}, "notes_on_the_results": {"notes": ["Within 1.5 eV of the Fermi level the density of states, per eV and atom and averaged over about 0.1 eV, is highest (1.65) at the lower end of that range. Within 1.5 eV of the Fermi level it is lowest (0.25) at −0.20 eV."]}, "run_times": {"this_property": ["Our DFT code, r²SCAN single point with density of states (8 atoms, 9×9×9 k-mesh, 17×17×17 k-mesh for the density of states): 29 s on 16 vCPUs (AMD EPYC)."]}}